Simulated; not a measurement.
{"material": "Pna2₁ BeSiN₂(010) on Fm-3m Mg₂Ge(111)", "family": "junctions of semiconductors and insulators", "design": {"substrate": "Mg2Ge", "film": "BeSiN2", "fit": 1}, "method": "One abrupt interface between two stoichiometric slabs in vacuum, at 0 K, with the film strained to the substrate. Indices are on the axes of each space group's standard setting. Each crystal was relaxed beforehand in r²SCAN+rVV10 in VASP. The learned potential PET-MAD ranked its faces and endings, and with D3 chose the arrangement, and but for magnetic metals and some other magnets set the film's thinning and inner displacements and each slab's far face, which DFT holds as they are. r²SCAN+rVV10 in our DFT code (PAW, 480 eV, dipole correction) relaxed up to 6 Å on each side of the interface, and the same atoms of each slab alone, for up to three pairs of endings. The values are those of the pair with the highest work of separation less the cost of its two cuts, which is the potential's less what the bare slabs gain in DFT. Band edges are those of the unstrained bulk crystals in HSE06, plus any spin–orbit shift from r²SCAN in VASP, lined up by the atoms' potentials in each slab's middle, and followed to the interface along any field there.", "check_against_measurements": {"summary": "The valence offsets were compared with published measurements on 103 pairs, whatever face was measured, and the conduction offsets on 40, many of them derived from measured gaps. They were 0.91 and 0.93 eV off (root mean square). Half of the valence offsets were within 0.38 eV, but 19 missed by over 1 eV, and the worst by 3.9 eV. Sorted afterwards, those with a face that is said to be made neutral by a partly filled plane, or with a warning of a field, did no better than predicting no change, and those with a gap of over 6 eV were about 1.2 eV off. The work and the dipole are unchecked. About a fifth of the library was added after this comparison: most of its magnets, ordered alloys and semimetals, every crystal of over 24 atoms, and those with Pr, Nd or a noble gas.", "properties": {"valence offset": {"bar": "missed, with a mean error in a change of 0.92 eV, against a bar of 0.35 and 1.76 for predicting no change", "least_change_taken_as_resolved": "0.95 eV"}, "conduction offset": {"bar": "missed, with a mean error in a change of 0.70 eV, against a bar of 0.35 and 1.42 for predicting no change", "least_change_taken_as_resolved": "0.95 eV"}}}, "known_limit": "Our DFT code often warns that a k-mesh, which is shifted off Γ, lacks the crystal's symmetry. For 107 bulk crystals with that warning, the HSE06 gaps were within 0.1 eV of VASP's. Its effect on the slabs is untested.", "warnings": ["Nothing tests how far the two crystals would react in time, or whether this interface could be grown. Other faces, endings or oxygen contents can give very different values."], "substrate": {"formula": "Mg2Ge", "space_group": "Fm-3m", "lattice_lengths_A": [6.343, 6.343, 6.343], "face": "(111)", "cells_in_the_ending": 1, "outer_planes_before_relaxing": "Mg, Ge at 0.9 Å, Mg at 1.8 Å", "on_the_relaxed_bare_face": "each element's outermost atom lies at a depth of 0.0 Å for Mg and 0.7 Å for Ge", "hse06_gap_eV": 0.42, "r2scan_rvv10_gap_without_spin_orbit_coupling_eV": 0.39, "spin_orbit_coupling_included": true, "bare_ionisation_energy_eV": 3.28, "bare_electron_affinity_eV": 2.86}, "film": {"formula": "BeSiN2", "space_group": "Pna2_1", "lattice_lengths_A": [4.969, 5.739, 4.672], "face": "(010)", "cells_in_the_ending": 1, "outer_planes_before_relaxing": "BeSiN₂, BeSiN₂ at 1.5 Å, BeSiN₂ at 2.9 Å", "on_the_relaxed_bare_face": "each element's outermost atom lies at a depth of 0.0 Å for N, 0.2 Å for Be and 0.2 Å for Si", "note": "The lattice lengths are the unstrained crystal's, and the bare levels the strained film's.", "hse06_gap_eV": 6.5, "r2scan_rvv10_gap_without_spin_orbit_coupling_eV": 5.76, "spin_orbit_coupling_included": false, "bare_ionisation_energy_eV": 7.73, "bare_electron_affinity_eV": 1.22}, "fit": "3 cells of BeSiN₂(010) on 4 of Mg₂Ge(111), with [001] along [10-1], in 69.7 Å² and 228 atoms; the film is strained by +4.2% and −4.0% in the plane and +0.0% along its normal", "values": {"valence_offset_eV": -2.96, "conduction_offset_eV": 3.12, "work_of_separation_J_per_m2": 1.02, "shortest_distance_across_A": 2.04, "interface_dipole_eV": 1.48, "alignment": "straddling (type I), with the lower conduction edge in Mg₂Ge and the higher valence edge in Mg₂Ge"}, "standard_errors": {"valence_offset_eV": 0.07, "conduction_offset_eV": 0.07, "interface_dipole_eV": 0.09, "shortest_distance_across_A": 0.02}, "definitions": {"valence_offset_eV": "The film's valence edge less the substrate's.", "conduction_offset_eV": "The film's conduction edge less the substrate's.", "work_of_separation_J_per_m2": "The energy to part the interface into two relaxed slabs, with the film still strained.", "shortest_distance_across_A": "The shortest distance between an atom of the substrate and one of the film.", "interface_dipole_eV": "How far joining raises the film's levels against the substrate's, from where a common vacuum level puts them.", "standard_errors": "Rough allowances for tied endings, a field in a slab, charge in r²SCAN's bands or a semimetal's gap on the k-mesh. They aren't statistical, and leave out the method's own error."}, "search": ["the learned potential PET-MAD, with D3's dispersion, relaxed 32 placings of 2 pairs of endings, and has a work of separation of 1.05 J/m² for this one", "Mg₂Ge ends, before relaxing and in one cell of its face, in Mg, Ge at 0.9 Å, Mg at 1.8 Å", "BeSiN₂ ends, before relaxing and in one cell of its face, in BeSiN₂, BeSiN₂ at 1.5 Å, BeSiN₂ at 2.9 Å"], "other_endings": ["in the same DFT with BeSiN₂ ending in another arrangement of the same planes, which ranks 0.00 J/m² behind: valence offset −3.10 eV, conduction offset +2.98 eV, dipole +1.30 eV and work of separation 1.03 J/m², with a bare ionisation energy of 7.69 eV for BeSiN₂ and N–Mg nearest across (its joined cell's furthest atom, of Mg, moved 0.93 Å; less sure, for next to no gap in the joined cell)", "another pair of endings ties with the first, in this ranking or in the potential's alone, so its values could have come first"], "bonding": "shortest distance across 2.04 Å (N–Mg, the film's atom first); contacts within 1.17 times their covalent radii and 0.7 Å of both atoms' shortest: N–Mg 5.7 per nm² at 2.04–2.12 Å, Be–Mg 1.4 per nm² at 2.54 Å, Si–Mg 2.9 per nm² at 2.63–2.79 Å", "structure": {"cell_A": [[4.485, 0.0, 0.0], [0.0, 15.536, 0.0], [0.0, 0.0, 56.0]], "symbols": "Mg Ge Mg Mg Ge Mg Mg Ge Mg Mg Ge Mg Mg Ge Mg Mg Ge Mg Mg Ge Mg Mg Ge Mg Mg Ge Mg Mg Ge Mg Mg Ge Mg Mg Ge Mg Mg Ge Mg Mg Ge Mg Mg Ge Mg Mg Ge Mg Mg Ge Mg Mg Ge Mg Mg Ge Mg Mg Ge Mg Mg Ge Mg Mg Ge Mg Mg Ge Mg Mg Ge Mg Mg Ge Mg Mg Ge Mg Mg Ge Mg Mg Ge Mg N Be Si N N Si Be N N Be Si N N Si Be N N Be Si N N Si Be N N Be Si N N Si Be N N Be Si N N Si Be N N Be Si N N Si Be N N Be Si N N Si Be N N Be Si N N Si Be N N Be Si N N Si Be N N Be Si N N Si Be N N Be Si N N Si Be N N Be Si N N Si Be N N Be Si N N Si Be N N Be Si N N Si Be N N Be Si N N Si Be N N Be Si N N Si Be N N Be Si N N Si Be N N Be Si N N Si Be N", "substrate_atoms": 84, "positions_from_the_learned_potential_A": [[4.48, 2.59, 7.36], [4.48, 15.54, 8.06], [2.24, 1.3, 9.06], [0.0, 15.54, 10.86], [2.24, 1.29, 11.8], [4.48, 2.59, 12.7], [2.24, 1.29, 14.53], [0.0, 2.59, 15.45], [0.0, 0.0, 16.36], [0.0, 2.59, 18.19], [0.0, 0.0, 19.11], [2.24, 1.29, 20.02], [0.0, 0.0, 21.86], [2.24, 1.29, 22.77], [0.0, 2.59, 23.69], [2.24, 1.29, 25.52], [0.01, 2.62, 26.43], [0.07, 0.02, 27.2], [4.46, 2.48, 29.23], [0.18, 15.44, 29.81], [2.44, 0.74, 30.9], [2.24, 6.47, 7.36], [2.24, 3.88, 8.06], [0.0, 5.18, 9.06], [2.24, 3.88, 10.86], [0.0, 5.18, 11.8], [2.24, 6.47, 12.7], [0.0, 5.18, 14.53], [2.24, 6.47, 15.45], [2.24, 3.88, 16.36], [2.24, 6.47, 18.19], [2.24, 3.88, 19.11], [0.0, 5.18, 20.02], [2.24, 3.88, 21.86], [0.0, 5.18, 22.77], [2.24, 6.47, 23.69], [0.0, 5.18, 25.52], [2.14, 6.47, 26.55], [2.26, 3.87, 27.5], [1.99, 6.54, 29.43], [2.14, 3.62, 30.33], [4.12, 5.03, 31.12], [4.48, 10.36, 7.36], [4.48, 7.77, 8.06], [2.24, 9.06, 9.06], [0.0, 7.77, 10.86], [2.24, 9.06, 11.8], [4.48, 10.36, 12.7], [2.24, 9.06, 14.53], [0.0, 10.36, 15.45], [0.0, 7.77, 16.36], [0.0, 10.36, 18.19], [0.0, 7.77, 19.11], [2.24, 9.06, 20.02], [0.0, 7.77, 21.86], [2.24, 9.06, 22.77], [0.0, 10.36, 23.69], [2.24, 9.06, 25.52], [0.03, 10.35, 26.48], [4.29, 7.76, 27.5], [0.11, 10.37, 29.25], [4.16, 7.87, 30.38], [2.46, 9.65, 31.37], [2.24, 14.24, 7.36], [2.24, 11.65, 8.06], [0.0, 12.95, 9.06], [2.24, 11.65, 10.86], [0.0, 12.95, 11.8], [2.24, 14.24, 12.7], [0.0, 12.95, 14.53], [2.24, 14.24, 15.45], [2.24, 11.65, 16.36], [2.24, 14.24, 18.19], [2.24, 11.65, 19.11], [0.0, 12.95, 20.02], [2.24, 11.65, 21.86], [0.0, 12.95, 22.77], [2.24, 14.24, 23.69], [0.0, 12.95, 25.52], [2.27, 14.23, 26.28], [2.29, 11.67, 27.29], [2.39, 14.24, 28.88], [2.45, 11.88, 30.03], [0.25, 13.12, 30.94], [3.2, 8.37, 48.64], [0.27, 8.52, 48.42], [2.55, 9.84, 48.39], [0.92, 10.07, 48.57], [3.15, 5.8, 47.25], [0.39, 5.83, 47.22], [2.61, 7.49, 47.31], [0.9, 7.5, 47.2], [0.89, 10.1, 45.79], [2.61, 10.12, 45.72], [0.39, 8.41, 45.78], [3.15, 8.38, 45.75], [0.9, 7.55, 44.36], [2.63, 7.51, 44.34], [0.37, 5.8, 44.35], [3.14, 5.84, 44.33], [3.14, 8.43, 42.94], [0.37, 8.38, 42.91], [2.63, 10.1, 42.92], [0.9, 10.14, 42.9], [3.15, 5.79, 41.5], [0.39, 5.82, 41.47], [2.61, 7.55, 41.49], [0.9, 7.5, 41.46], [0.89, 10.09, 40.06], [2.61, 10.14, 40.04], [0.38, 8.41, 40.05], [3.14, 8.37, 40.03], [0.9, 7.56, 38.63], [2.63, 7.51, 38.6], [0.37, 5.8, 38.61], [3.14, 5.84, 38.59], [3.15, 8.43, 37.21], [0.38, 8.39, 37.2], [2.63, 10.1, 37.2], [0.91, 10.15, 37.18], [3.18, 5.8, 35.81], [0.42, 5.83, 35.83], [2.66, 7.52, 35.78], [0.94, 7.5, 35.79], [0.93, 10.08, 34.37], [2.65, 10.07, 34.33], [0.49, 8.39, 34.36], [3.26, 8.35, 34.27], [1.11, 7.46, 33.03], [2.79, 7.34, 32.91], [0.42, 6.0, 33.34], [3.38, 5.77, 32.94], [3.2, 3.19, 48.64], [0.27, 3.35, 48.42], [2.55, 4.66, 48.39], [0.92, 4.89, 48.57], [3.15, 0.62, 47.25], [0.39, 0.65, 47.22], [2.61, 2.31, 47.31], [0.9, 2.32, 47.2], [0.89, 4.92, 45.79], [2.61, 4.95, 45.72], [0.39, 3.23, 45.78], [3.15, 3.2, 45.75], [0.9, 2.37, 44.36], [2.63, 2.34, 44.34], [0.37, 0.62, 44.35], [3.14, 0.66, 44.33], [3.14, 3.25, 42.94], [0.37, 3.2, 42.91], [2.63, 4.93, 42.92], [0.9, 4.96, 42.9], [3.15, 0.61, 41.5], [0.39, 0.65, 41.47], [2.61, 2.37, 41.49], [0.9, 2.32, 41.46], [0.89, 4.91, 40.06], [2.61, 4.96, 40.04], [0.38, 3.24, 40.05], [3.14, 3.2, 40.03], [0.9, 2.38, 38.63], [2.63, 2.34, 38.6], [0.37, 0.62, 38.61], [3.14, 0.66, 38.59], [3.14, 3.24, 37.2], [0.36, 3.19, 37.2], [2.64, 4.92, 37.21], [0.92, 4.95, 37.21], [3.11, 0.6, 35.74], [0.35, 0.64, 35.74], [2.58, 2.36, 35.78], [0.86, 2.32, 35.77], [0.97, 4.91, 34.44], [2.67, 4.94, 34.31], [0.35, 3.26, 34.38], [3.12, 3.27, 34.31], [0.82, 2.37, 33.01], [2.5, 2.41, 32.94], [0.15, 0.86, 33.11], [3.05, 0.79, 32.85], [3.2, 13.55, 48.64], [0.27, 13.7, 48.42], [2.55, 15.02, 48.39], [0.92, 15.24, 48.57], [3.15, 10.97, 47.25], [0.39, 11.0, 47.22], [2.61, 12.67, 47.31], [0.9, 12.68, 47.2], [0.89, 15.27, 45.79], [2.61, 15.3, 45.72], [0.39, 13.59, 45.78], [3.15, 13.56, 45.75], [0.9, 12.73, 44.36], [2.63, 12.69, 44.34], [0.37, 10.97, 44.35], [3.14, 11.02, 44.33], [3.14, 13.61, 42.94], [0.37, 13.56, 42.91], [2.63, 15.28, 42.92], [0.9, 15.32, 42.9], [3.15, 10.96, 41.5], [0.39, 11.0, 41.47], [2.61, 12.73, 41.49], [0.9, 12.68, 41.46], [0.89, 15.27, 40.06], [2.61, 15.31, 40.04], [0.38, 13.59, 40.05], [3.14, 13.55, 40.03], [0.9, 12.73, 38.63], [2.63, 12.69, 38.6], [0.37, 10.97, 38.61], [3.14, 11.02, 38.59], [3.12, 13.6, 37.17], [0.35, 13.57, 37.17], [2.61, 15.29, 37.18], [0.88, 15.31, 37.15], [3.15, 10.96, 35.78], [0.38, 11.01, 35.78], [2.57, 12.72, 35.72], [0.86, 12.7, 35.69], [0.81, 15.28, 34.28], [2.53, 15.34, 34.16], [0.32, 13.59, 34.27], [3.08, 13.54, 34.1], [0.83, 12.61, 32.91], [2.53, 12.44, 32.81], [0.2, 11.06, 33.23], [3.13, 10.86, 32.93]], "relaxed_positions_A": [[4.48, 2.59, 7.36], [4.48, 15.54, 8.06], [2.24, 1.3, 9.06], [0.0, 15.54, 10.86], [2.24, 1.29, 11.8], [4.48, 2.59, 12.7], [2.24, 1.29, 14.53], [0.0, 2.59, 15.45], [0.0, 0.0, 16.36], [0.0, 2.59, 18.19], [0.0, 0.0, 19.11], [2.24, 1.29, 20.02], [0.0, 0.0, 21.86], [2.24, 1.29, 22.77], [0.0, 2.59, 23.69], [2.24, 1.29, 25.52], [0.01, 2.62, 26.45], [0.08, 0.02, 27.21], [4.47, 2.49, 29.27], [0.2, 15.44, 29.83], [2.47, 0.74, 30.91], [2.24, 6.47, 7.36], [2.24, 3.88, 8.06], [0.0, 5.18, 9.06], [2.24, 3.88, 10.86], [0.0, 5.18, 11.8], [2.24, 6.47, 12.7], [0.0, 5.18, 14.53], [2.24, 6.47, 15.45], [2.24, 3.88, 16.36], [2.24, 6.47, 18.19], [2.24, 3.88, 19.11], [0.0, 5.18, 20.02], [2.24, 3.88, 21.86], [0.0, 5.18, 22.77], [2.24, 6.47, 23.69], [0.0, 5.18, 25.52], [2.12, 6.47, 26.56], [2.27, 3.85, 27.49], [1.99, 6.56, 29.44], [2.12, 3.64, 30.36], [4.11, 5.07, 31.1], [4.48, 10.36, 7.36], [4.48, 7.77, 8.06], [2.24, 9.06, 9.06], [0.0, 7.77, 10.86], [2.24, 9.06, 11.8], [4.48, 10.36, 12.7], [2.24, 9.06, 14.53], [0.0, 10.36, 15.45], [0.0, 7.77, 16.36], [0.0, 10.36, 18.19], [0.0, 7.77, 19.11], [2.24, 9.06, 20.02], [0.0, 7.77, 21.86], [2.24, 9.06, 22.77], [0.0, 10.36, 23.69], [2.24, 9.06, 25.52], [0.04, 10.36, 26.5], [4.28, 7.77, 27.48], [0.12, 10.38, 29.29], [4.18, 7.86, 30.34], [2.48, 9.62, 31.37], [2.24, 14.24, 7.36], [2.24, 11.65, 8.06], [0.0, 12.95, 9.06], [2.24, 11.65, 10.86], [0.0, 12.95, 11.8], [2.24, 14.24, 12.7], [0.0, 12.95, 14.53], [2.24, 14.24, 15.45], [2.24, 11.65, 16.36], [2.24, 14.24, 18.19], [2.24, 11.65, 19.11], [0.0, 12.95, 20.02], [2.24, 11.65, 21.86], [0.0, 12.95, 22.77], [2.24, 14.24, 23.69], [0.0, 12.95, 25.52], [2.28, 14.24, 26.29], [2.3, 11.69, 27.28], [2.41, 14.24, 28.9], [2.46, 11.88, 30.06], [0.25, 13.12, 30.96], [3.2, 8.36, 48.68], [0.26, 8.52, 48.46], [2.54, 9.83, 48.43], [0.92, 10.06, 48.61], [3.15, 5.79, 47.29], [0.39, 5.82, 47.26], [2.61, 7.49, 47.35], [0.9, 7.49, 47.24], [0.89, 10.09, 45.83], [2.6, 10.12, 45.76], [0.38, 8.41, 45.82], [3.14, 8.37, 45.79], [0.9, 7.54, 44.4], [2.62, 7.51, 44.38], [0.36, 5.79, 44.39], [3.13, 5.83, 44.37], [3.14, 8.43, 42.98], [0.37, 8.38, 42.95], [2.62, 10.1, 42.96], [0.89, 10.14, 42.94], [3.14, 5.78, 41.54], [0.39, 5.82, 41.51], [2.61, 7.54, 41.53], [0.89, 7.5, 41.5], [0.89, 10.08, 40.1], [2.6, 10.13, 40.08], [0.38, 8.41, 40.09], [3.14, 8.37, 40.07], [0.9, 7.55, 38.67], [2.62, 7.51, 38.64], [0.36, 5.79, 38.66], [3.13, 5.83, 38.63], [3.15, 8.43, 37.25], [0.37, 8.39, 37.23], [2.63, 10.1, 37.24], [0.9, 10.14, 37.22], [3.18, 5.79, 35.84], [0.42, 5.82, 35.85], [2.66, 7.51, 35.81], [0.94, 7.5, 35.83], [0.92, 10.07, 34.4], [2.64, 10.06, 34.36], [0.48, 8.38, 34.39], [3.25, 8.35, 34.32], [1.11, 7.45, 33.09], [2.79, 7.33, 32.95], [0.43, 5.97, 33.33], [3.38, 5.76, 32.96], [3.2, 3.19, 48.68], [0.26, 3.34, 48.46], [2.54, 4.66, 48.43], [0.92, 4.88, 48.61], [3.15, 0.61, 47.29], [0.39, 0.64, 47.26], [2.61, 2.31, 47.35], [0.9, 2.31, 47.24], [0.89, 4.91, 45.83], [2.6, 4.94, 45.76], [0.38, 3.23, 45.82], [3.14, 3.19, 45.79], [0.9, 2.36, 44.4], [2.62, 2.33, 44.38], [0.36, 0.61, 44.39], [3.13, 0.66, 44.37], [3.14, 3.25, 42.98], [0.37, 3.2, 42.95], [2.62, 4.92, 42.96], [0.89, 4.96, 42.94], [3.14, 0.6, 41.54], [0.39, 0.64, 41.51], [2.61, 2.37, 41.53], [0.89, 2.32, 41.5], [0.89, 4.91, 40.1], [2.6, 4.95, 40.08], [0.38, 3.23, 40.09], [3.14, 3.19, 40.07], [0.9, 2.37, 38.67], [2.62, 2.33, 38.64], [0.36, 0.61, 38.66], [3.13, 0.66, 38.63], [3.13, 3.24, 37.24], [0.36, 3.19, 37.23], [2.64, 4.91, 37.24], [0.91, 4.94, 37.25], [3.1, 0.59, 35.77], [0.34, 0.63, 35.76], [2.57, 2.35, 35.78], [0.86, 2.31, 35.8], [0.96, 4.9, 34.46], [2.67, 4.94, 34.33], [0.34, 3.25, 34.4], [3.11, 3.26, 34.34], [0.81, 2.36, 33.04], [2.5, 2.4, 32.94], [0.15, 0.83, 33.09], [3.04, 0.78, 32.87], [3.2, 13.54, 48.68], [0.26, 13.7, 48.46], [2.54, 15.01, 48.43], [0.92, 15.24, 48.61], [3.15, 10.97, 47.29], [0.39, 11.0, 47.26], [2.61, 12.67, 47.35], [0.9, 12.67, 47.24], [0.89, 15.27, 45.83], [2.6, 15.3, 45.76], [0.38, 13.58, 45.82], [3.14, 13.55, 45.79], [0.9, 12.72, 44.4], [2.62, 12.69, 44.38], [0.36, 10.97, 44.39], [3.13, 11.01, 44.37], [3.14, 13.61, 42.98], [0.37, 13.56, 42.95], [2.62, 15.28, 42.96], [0.89, 15.32, 42.94], [3.14, 10.96, 41.54], [0.39, 11.0, 41.51], [2.61, 12.72, 41.53], [0.89, 12.67, 41.5], [0.89, 15.26, 40.1], [2.6, 15.31, 40.08], [0.38, 13.59, 40.09], [3.14, 13.55, 40.07], [0.9, 12.73, 38.67], [2.62, 12.69, 38.64], [0.36, 10.97, 38.66], [3.13, 11.01, 38.63], [3.11, 13.6, 37.21], [0.35, 13.57, 37.19], [2.61, 15.28, 37.21], [0.88, 15.3, 37.18], [3.14, 10.96, 35.81], [0.38, 11.0, 35.8], [2.57, 12.71, 35.73], [0.85, 12.69, 35.72], [0.81, 15.26, 34.3], [2.52, 15.33, 34.17], [0.31, 13.58, 34.28], [3.07, 13.52, 34.13], [0.82, 12.59, 32.93], [2.53, 12.42, 32.81], [0.2, 11.03, 33.22], [3.12, 10.83, 32.96]], "largest_force_eV_per_A": 0.059}, "run_times": ["structure search with the learned potential PET-MAD and D3 (228 atoms): 470 s on 16 vCPUs (Intel Xeon).", "r²SCAN+rVV10 potentials and edges of a bulk crystal in our DFT code, 2 runs (3 to 16 atoms): 4 to 6 s each on 16 vCPUs (AMD EPYC).", "HSE06 band edges of a bulk crystal in our DFT code, 2 runs (3 to 16 atoms): 7 to 9 s each on 16 vCPUs (AMD EPYC).", "r²SCAN+rVV10 relaxation of a slab in our DFT code, 5 runs (84 to 228 atoms): 94 to 1,607 s each on 16 vCPUs (AMD EPYC).", "r²SCAN+rVV10 single point of a slab in our DFT code, 5 runs (84 to 228 atoms): 77 to 423 s each on 16 vCPUs (AMD EPYC, Intel Xeon)."]}